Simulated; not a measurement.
{"property": "segregation of a dopant, solute or vacancy to a planar fault", "host": "AlN", "host_structure": "wurtzite", "fault": "I2 stacking fault on (0 0 0 1)", "guest": "Be on a site of Al, at a charge of −1", "series": ["Guests on sites of Al at the I2 stacking fault on (0 0 0 1) in wurtzite AlN"], "definition": "A segregation energy is that of the cell with the guest at a site, less that with it at the reference, 12.2 Å from the fault's middle. A negative one means that the fault binds the guest. The cell has a uniform background of opposite charge, and no free carriers. The record is for this charge alone, which needn't be the stable one. The fault is polar: in r²SCAN an electron's potential energy steps by −0.576 eV across it, as the height rises towards the cation face. So a negative guest lies 0.576 eV higher anywhere below the fault, until free carriers screen the step. Its energies are shifted to count from the crystal on the other side, with the repeated cell's own field taken out. Every method takes r²SCAN's step, so they agree more than they otherwise would.", "method": "r²SCAN, with plane waves and PAW, in a fixed periodic cell of 240 sites, in which the faults lie 25 Å apart and the guest 10.8 Å from its images. The learned potential PET-MAD, which knows no charge, relaxed 24 starts, with the guest or its neighbours pushed off each site. r²SCAN relaxed every atom, from each ideal site, shaken and without symmetry. The plane waves faded out smoothly about a cutoff of 510 eV, with Gaussian smearing of 0.01 eV, and energies are taken to zero width. The k-mesh was 2×2×1, shifted off Γ. The DFT code's search for lower electronic states ran on each final structure, and included magnetic ones. HSE06 and PBEsol repeated the main sites as single points on r²SCAN's structures, at 480 and 480 eV. The structures were scaled by 1.002 for PBEsol, which brings the pure host to that functional's own volume. There is no spin–orbit coupling, and no vibration or temperature. Neighbours are listed out to 2.30 Å, or to 1.22 times the nearest one's distance if that is more.", "known_errors": "No segregation energy has been checked against a measurement. Wider or longer cells moved ten guests' energies by 0.003 eV (3%) on average, and at most by 0.019. A search with about three times the starts, and harder shakes, changed one of 32 cases drawn at random by over 0.01 eV: an interstitial H, by 0.08. None of those guests had a lone pair.", "segregation_energy_on_the_site_nearest_the_fault's_middle_eV": {"r2SCAN": 0.312, "HSE06": 0.315, "PBEsol": 0.316}, "agreement": "The methods agree on the sign. They span 0.004, or 1% of their mean size.", "lowest_site_near_the_fault": {"height_ang": 2.81, "segregation_energy_eV": {"r2SCAN": 0.052, "HSE06": 0.052, "PBEsol": 0.06}}, "sites": [{"height_ang": 0.3, "segregation_energy_eV": {"r2SCAN": 0.312, "HSE06": 0.315, "PBEsol": 0.316}, "r2SCAN": {"without_the_guest": {"stacking": "cubic", "neighbours_ang": "3 N at 1.894, 1 N at 1.908", "bader_charge_e": 2.49}, "neighbours_ang": "3 N at 1.841, 1 N at 1.870", "move_off_the_site_ang": 0.01, "bader_charge_e": 1.73, "gap_on_a_mesh_that_misses_the_band_edges_eV": 4.77}}, {"height_ang": -2.22, "segregation_energy_eV": {"r2SCAN": 0.557, "HSE06": 0.56, "PBEsol": 0.552}, "r2SCAN": {"without_the_guest": {"stacking": "cubic", "neighbours_ang": "3 N at 1.890, 1 N at 1.909", "bader_charge_e": 2.5}, "neighbours_ang": "3 N at 1.839, 1 N at 1.853", "move_off_the_site_ang": 0.03, "bader_charge_e": 1.73, "gap_on_a_mesh_that_misses_the_band_edges_eV": 4.55}}, {"height_ang": 2.81, "segregation_energy_eV": {"r2SCAN": 0.052, "HSE06": 0.052, "PBEsol": 0.06}, "r2SCAN": {"without_the_guest": {"stacking": "hexagonal", "neighbours_ang": "4 N at 1.894", "bader_charge_e": 2.5}, "neighbours_ang": "1 N at 1.835, 3 N at 1.845", "move_off_the_site_ang": 0.02, "bader_charge_e": 1.73, "gap_on_a_mesh_that_misses_the_band_edges_eV": 4.83}}, {"height_ang": -4.71, "segregation_energy_eV": {"r2SCAN": 0.577}, "r2SCAN": {"without_the_guest": {"stacking": "hexagonal", "neighbours_ang": "3 N at 1.890, 1 N at 1.896", "bader_charge_e": 2.5}, "neighbours_ang": "1 N at 1.819, 3 N at 1.843", "move_off_the_site_ang": 0.04, "bader_charge_e": 1.73, "gap_on_a_mesh_that_misses_the_band_edges_eV": 4.42}}, {"height_ang": 10.29, "segregation_energy_eV": {"r2SCAN": 0.002}, "r2SCAN": {"without_the_guest": {"stacking": "hexagonal", "neighbours_ang": "3 N at 1.890, 1 N at 1.896", "bader_charge_e": 2.5}, "neighbours_ang": "1 N at 1.823, 3 N at 1.843", "move_off_the_site_ang": 0.04, "bader_charge_e": 1.73, "gap_on_a_mesh_that_misses_the_band_edges_eV": 4.45}}, {"height_ang": -12.18, "role": "the reference", "stands_at_eV": 0.576, "r2SCAN": {"without_the_guest": {"stacking": "hexagonal", "neighbours_ang": "3 N at 1.890, 1 N at 1.896", "bader_charge_e": 2.5}, "neighbours_ang": "1 N at 1.823, 3 N at 1.843", "move_off_the_site_ang": 0.04, "bader_charge_e": 1.74, "gap_on_a_mesh_that_misses_the_band_edges_eV": 4.38}}], "clean_fault_r2SCAN": {"energy_mJ_per_m2": 210, "expansion_along_the_normal_ang": 0.069, "volume_for_each_site_ang3": 10.44}, "perfect_crystal_r2SCAN": {"space_group": "P6_3mc (186)", "unstrained_cell_to_which_the_indices_refer": {"a_ang": 3.107, "b_ang": 3.107, "c_ang": 4.979, "alpha": 90.0, "beta": 90.0, "gamma": 120.0}, "bulk_modulus_at_fixed_shape_and_sites_GPa": 211, "unstrained_gap_eV": 4.91}, "structures_r2SCAN": {"about": "The atoms are those nearest the guest, in Å from it, with z along the fault's normal.", "cell_ang": [[9.321, -5.382, 0.0], [0.0, 10.763, 0.0], [-1.554, -0.897, 24.964]], "at_a_height_of_0.3_ang": ["Be 0.000 0.000 0.000", "N -1.511 -0.872 -0.586", "N 0.000 1.745 -0.586", "N 1.511 -0.872 -0.586", "N 0.000 0.000 1.870", "Al -1.534 -0.886 -2.465", "Al 0.000 1.772 -2.465", "Al 1.534 -0.886 -2.465", "Al 1.527 0.882 2.476", "Al 0.000 -1.763 2.476", "Al -1.527 0.882 2.476", "Al 1.528 2.656 -0.004", "Al 3.064 -0.004 -0.003", "Al -1.536 -2.652 -0.004", "Al 1.536 -2.651 -0.004", "Al -3.064 -0.004 -0.004", "Al -1.528 2.656 -0.003"], "at_the_reference": ["Be 0.000 0.000 0.000", "N 0.000 0.000 1.823", "N -1.509 -0.871 -0.598", "N 1.509 -0.872 -0.598", "N 0.000 1.743 -0.598", "Al -1.528 -0.883 2.416", "Al 1.528 -0.883 2.416", "Al 0.000 1.765 2.416", "Al -1.530 -0.884 -2.469", "Al 1.530 -0.884 -2.469", "Al 0.000 1.767 -2.469", "Al 1.531 2.655 -0.032", "Al 3.065 -0.002 -0.032", "Al -1.534 -2.653 -0.032", "Al 1.534 -2.653 -0.032", "Al -3.065 -0.002 -0.032", "Al -1.531 2.655 -0.032", "N 0.000 0.000 -3.135"]}, "run_times": ["r²SCAN relaxation of the perfect crystal, in the DFT code (4 atoms): 10 s on 8 vCPUs (AMD EPYC).", "r²SCAN relaxation of a fault, with single points of it and of the perfect crystal, in the DFT code, 2 runs (20 to 40 atoms): 39 to 118 s each on 16 vCPUs (AMD EPYC).", "a search of a guest's sites and forms on the learned potential PET-MAD (240 atoms): 103 s on 16 vCPUs (Intel Xeon).", "r²SCAN runs of the wide cell without a guest, in the DFT code, 2 runs (240 atoms): 36 to 79 s each on 16 vCPUs (AMD EPYC, Intel Xeon).", "r²SCAN relaxation and single point of a guest at one site, in the DFT code, 6 runs (240 atoms): 178 to 323 s each on 16 vCPUs (AMD EPYC, Intel Xeon).", "HSE06 single points on r²SCAN's structures, in the DFT code (240 atoms): 60 s on one H100.", "PBEsol search for the perfect crystal's volume, in the DFT code (4 atoms): 4 s on 8 vCPUs (AMD EPYC).", "PBEsol single points on r²SCAN's structures, in the DFT code, 4 runs (240 atoms): 102 to 160 s each on 16 vCPUs (AMD EPYC 9755, Intel Xeon, Intel Xeon 6975P-C)."]}